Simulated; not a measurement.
{"reaction": "AlF3 + H2O2 → Al(OOH)F2 + HF", "what": "Protolysis in the gas: the OOH of H2O2 takes the place of F on Al, and that leaves with its H.", "about": "One reaction of two uncharged molecules in the gas. The first is a precursor for atomic layer or chemical vapour deposition, a fragment of one or the product of its earlier exchanges, and the other a co-reactant, etchant, by-product or radical that it may meet. Such reactions run where doses overlap, and are only analogues of those on a surface. The reaction was listed by rule, so the same pair may react faster in another way, and its molecules may never have been made. Each is taken as a monomer, though some, such as BH3 and many of Al's, dimerise. Formulas show which atoms are joined, and no multiple bonds.", "method": {"program": "PySCF 2.15.1, in Gaussian basis sets with density fitting. Elements beyond Kr have scalar-relativistic core potentials, and lighter ones no relativity.", "search": "The learned potential OrbMol-v2 searched each molecule's shapes, conformers and spins. It sought the path from random guesses with the bonds half made, and by drawing the free molecules together, and followed each saddle down on both sides. Isomers of one complex are taken to interconvert freely.", "structures": "The lowest few forms of each molecule and the lowest path's saddles were relaxed in ωB97X-D3(BJ), in def2-TZVP with def2-SVP on C and H. So were that path's intermediates, and the reactants' complex and the deepest one where the potential binds them by over 34 kJ/mol, in one whole spin. That functional also gave the harmonic vibrations (by finite differences), the dipoles, the Mayer bond orders and the Hirshfeld charges, whose free atoms are spherical, spin-restricted Hartree–Fock ones.", "energies": "Single points on those structures in def2-TZVPD, with no counterpoise correction. ωB97M-V is the main method, and each molecule has the spin that is lowest in it. Open shells are unrestricted, and so is a singlet saddle, pair's complex or molecule with a partly filled d shell, where ωB97X-D3(BJ) finds that lower. Those states were tested for stability only in that functional, from which the others start. The d⁰ molecules of Cr, Ru and Os were tested too, unless a doubt says otherwise, but are taken as open shells only where all four functionals prefer that by 8 kJ/mol or more, since exact exchange favours it. Other singlet molecules are restricted and untested. r²SCAN has no exact exchange, and usually puts barriers too low. Spin–orbit coupling is left out, but for the levels of free O, OH and halogen atoms, which are from separate first-order PBE0 runs in our DFT code.", "CCSD(T)": "On restricted Hartree–Fock orbitals with a frozen core, in def2-TZVPP, plus MP2's change on going to def2-QZVPP. It isn't extrapolated to a complete basis. Transition metals' outer s and p shells, and the d shells of Ga to Br and In to I, are correlated in these valence bases with no counterpoise correction, which overbinds their saddles and complexes (by up to 26 kJ/mol, or 39%, in a few tests in MP2).", "thermal_terms": "Ideal gases at 1 bar, of rigid rotors with unscaled harmonic vibrations, each in one conformer. The entropy of modes under about 100 cm⁻¹ is damped by Grimme's formula. All the methods share these terms.", "rates": "Transition-state theory from the free reactants over each saddle, with Eckart's tunnelling. That is in series with their meeting, as hard spheres 5 Å across, and with the products' parting, by detailed balance with such a meeting (or for a single product, with its falling apart at kT/h). They're forward rates, in the limit of high pressure, with any complex in a steady state. An error of 10 kJ/mol changes one eightfold at 300 °C. The shared entropies' error can be tenfold too, and isn't in the spread."}, "known_errors": ["Against measurements on small molecules, ωB97M-V missed three of our five marks. Its reaction enthalpies are off by 7 kJ/mol on average (8%) in 27 cases with no transition metal, which passed, and by 20 (24%) in 14 with one, which missed. Its 16 rates of abstraction are off threefold on average, which passed. Its 12 other rates are off twentyfold, and their changes between like cases by 106%, which missed. The worst are its only two of transition metals: Ti(NMe2)4 with NH3 is ten million times too slow, for no known reason, and Fe(CO)4 with H2, which changes spin, 20,000 times too fast. Its 20 activation energies are off by 7 kJ/mol (42%), which missed. In that order CCSD(T), which lacks that Ti case, is off by 6%, 16%, elevenfold, eightfold and 21%. Four more cases have no calculated rate. Nearly all the rates are of silanes and germanes, and none is of Mo, W, Ru, Rh or Ir, nor of an exchange between centres, a silylation, an addition to an oxo or a transfer of O.", "In 47 random cases with a rate, most of them small, a separate search from other random starts gave one over ten times higher in 1 (2%), by 300,000 times, and over ten times lower in 2.", "DFT refines only the potential's lowest saddle for a stage, unless that fails. "], "molecules": {"AlF3": {"spin": "singlet", "reacting_bonds": ["Al–F 1.64 Å, order 1.15"], "charges_e": ["Al +0.86"], "dipole_D": 0.0, "symmetry_number": 6}, "H2O2": {"spin": "singlet", "reacting_bonds": ["H–O 0.97 Å, order 0.98"], "dipole_D": 1.85, "symmetry_number": 2}, "Al(OOH)F2": {"spin": "singlet", "reacting_bonds": ["Al–O 1.76 Å, order 0.88; summed over that group's 2 donor atoms, 1.42"], "charges_e": ["Al +0.72"], "dipole_D": 2.47, "symmetry_number": 1}, "HF": {"spin": "singlet", "reacting_bonds": ["H–F 0.93 Å, order 0.97"], "dipole_D": 1.9, "symmetry_number": 1}}, "reaction_enthalpy_at_298_K_kJ_mol": {"ωB97M-V": 25.2, "PW6B95-D3(BJ)": 23.8, "PBE0-D3(BJ)": 26.6, "r²SCAN-D4": 21.9, "CCSD(T)": 21.9, "range": "4.7 kJ/mol, 20% of their mean size", "signs": "agree"}, "of_which_zero_point_kJ_mol": -4.7, "reaction_entropy_at_298_K_J_mol_K": -12.2, "ωB97M-V_reaction_free_energy_at_1_bar_kJ_mol": {"100 °C": 29.8, "200 °C": 30.8, "300 °C": 31.6, "400 °C": 32.3}, "paths": [{"whole_spin": "singlet", "tries": 232, "path": "The lowest found. A lower one may exist.", "stages": [{"saddle_between": "the reactants' complex and the products' complex, by descents in DFT", "imaginary_mode_cm-1": "105i", "enthalpy_over_the_free_reactants_at_298_K_kJ_mol": {"ωB97M-V": -5.9, "PW6B95-D3(BJ)": -3.8, "PBE0-D3(BJ)": -3.4, "r²SCAN-D4": -10.5, "CCSD(T)": -4.7, "range": "7.1 kJ/mol, of values near zero", "signs": "agree"}, "of_which_zero_point_kJ_mol": 1.2, "entropy_at_298_K_J_mol_K": -145.7, "parting": ["Al–F 2.00 Å, order 0.40", "H–O 1.97 Å, order 0.04"], "forming": ["Al–O 1.76 Å, order 0.92; summed over that group's 2 donor atoms, 1.04", "H–F 0.95 Å, order 0.86"], "charge_on_the_first_reactants_atoms_e": -0.02, "structure_Å": "Al 0.00 0.00 0.00; F -1.11 0.34 1.17; F 0.94 -1.34 0.16; F -1.19 -0.38 -1.56; O 0.94 2.26 -0.11; H 1.86 2.41 -0.37; O 0.54 1.27 -1.09; H -1.02 0.46 -1.99"}], "lowest_complexes_found": [{"what": "the reactants' complex", "enthalpy_over_the_free_reactants_at_298_K_kJ_mol": {"ωB97M-V": -116.8, "PW6B95-D3(BJ)": -115.1, "PBE0-D3(BJ)": -115.3, "r²SCAN-D4": -122.1, "range": "7.0 kJ/mol, 6% of their mean size", "signs": "agree"}, "entropy_at_298_K_J_mol_K": -148.8, "parting": ["Al–F 1.68 Å, order 0.98", "H–O 0.99 Å, order 0.92"], "forming": ["Al–O 1.96 Å, order 0.53; summed over that group's 2 donor atoms, 0.57", "H–F 1.85 Å, order 0.06"], "charge_on_the_first_reactants_atoms_e": -0.26}]}], "rates": {"°C": [100, 200, 300, 400], "log10_rate_constant_cm3_per_molecule_and_s": {"ωB97M-V": [-13.6, -13.3, -13.2, -13.1], "PW6B95-D3(BJ)": [-13.7, -13.5, -13.4, -13.3], "PBE0-D3(BJ)": [-13.9, -13.6, -13.4, -13.3], "r²SCAN-D4": [-13.1, -12.8, -12.8, -12.8], "CCSD(T)": [-13.5, -13.4, -13.3, -13.2], "range": [0.8, 0.8, 0.6, 0.5]}, "ωB97M-V_log10_chance_per_collision": [-4.3, -4.0, -3.9, -3.9], "ωB97M-V_limited_at_300_°C_by": "a saddle", "ωB97M-V_tunnelling_factor_at_the_highest_saddle": [1.0, 1.0, 1.0, 1.0]}, "doubts": ["Some of these results are doubtful; see the notes after them."], "notes_on_the_results": {"doubts": ["Its highest saddle lies below the free reactants in electronic energy, where transition-state theory overstates the rate. No barrier was sought on the way into the complex before it.", "At 100 °C and 1 bar a complex's free energy in ωB97M-V is 61 kJ/mol under both the free reactants' and the products'. So once collisions have cooled it the pair can be held there, and the products may come far more slowly than this rate, which counts only free reactants."]}, "run_times": ["search over shapes, conformers and spins, with the learned potential OrbMol-v2, 4 runs (2 to 6 atoms): 12 to 22 s each on 4 vCPUs (AMD EPYC).", "ωB97X-D3(BJ) relaxations and vibrations, and single points in four functionals, in PySCF, 3 runs (2 to 4 atoms): 10 to 55 s each on 4 vCPUs (AMD EPYC).", "ωB97X-D3(BJ) relaxations and vibrations, and single points in four functionals, in PySCF (6 atoms): 93 s on 8 vCPUs (AMD EPYC).", "search for a reaction's path, with the learned potential OrbMol-v2, 2 runs (8 atoms): 157 to 332 s each on 16 vCPUs (AMD EPYC, Intel Xeon).", "ωB97X-D3(BJ) saddle search and vibrations, and single points in four functionals, in PySCF (8 atoms): 553 s on 8 vCPUs (AMD EPYC).", "ωB97X-D3(BJ) relaxation of a complex, its vibrations, and single points in four functionals, in PySCF (8 atoms): 198 s on 8 vCPUs (AMD EPYC).", "CCSD(T) in a triple-zeta basis, and MP2 in that and a quadruple-zeta one, in PySCF, 2 runs (6 to 8 atoms): 89 to 306 s each on 8 vCPUs (AMD EPYC).", "CCSD(T) in a triple-zeta basis, and MP2 in that and a quadruple-zeta one, in PySCF, 3 runs (2 to 4 atoms): 4 to 43 s each on 4 vCPUs (AMD EPYC)."]}